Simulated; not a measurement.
{"material": "R-3m LaSb₅O₁₂(10-11) on Pnma Ca₂GeO₄(101)", "family": "junctions of semiconductors and insulators", "design": {"substrate": "Ca2GeO4", "film": "LaSb5O12", "fit": 1}, "method": "One abrupt interface between two stoichiometric slabs in vacuum, at 0 K, with the film strained to the substrate. Indices are on the axes of each space group's standard setting. Each crystal was relaxed beforehand in r²SCAN+rVV10 in VASP. The learned potential PET-MAD ranked its faces and endings, and with D3 chose the arrangement, and but for magnetic metals and some other magnets set the film's thinning and inner displacements and each slab's far face, which DFT holds as they are. r²SCAN+rVV10 in our DFT code (PAW, 480 eV, dipole correction) relaxed up to 6 Å on each side of the interface, and the same atoms of each slab alone, for up to three pairs of endings. The values are those of the pair with the highest work of separation less the cost of its two cuts, which is the potential's less what the bare slabs gain in DFT. Band edges are those of the unstrained bulk crystals in HSE06, plus any spin–orbit shift from r²SCAN in VASP, lined up by the atoms' potentials in each slab's middle, and followed to the interface along any field there.", "check_against_measurements": {"summary": "The valence offsets were compared with published measurements on 103 pairs, whatever face was measured, and the conduction offsets on 40, many of them derived from measured gaps. They were 0.91 and 0.93 eV off (root mean square). Half of the valence offsets were within 0.38 eV, but 19 missed by over 1 eV, and the worst by 3.9 eV. Sorted afterwards, those with a face that is said to be made neutral by a partly filled plane, or with a warning of a field, did no better than predicting no change, and those with a gap of over 6 eV were about 1.2 eV off. The work and the dipole are unchecked. About a fifth of the library was added after this comparison: most of its magnets, ordered alloys and semimetals, every crystal of over 24 atoms, and those with Pr, Nd or a noble gas.", "properties": {"valence offset": {"bar": "missed, with a mean error in a change of 0.92 eV, against a bar of 0.35 and 1.76 for predicting no change", "least_change_taken_as_resolved": "0.95 eV"}, "conduction offset": {"bar": "missed, with a mean error in a change of 0.70 eV, against a bar of 0.35 and 1.42 for predicting no change", "least_change_taken_as_resolved": "0.95 eV"}}}, "warnings": ["Only those faces of Ca₂GeO₄ that have small cells were tried, so it may have one of lower energy.", "Nothing tests how far the two crystals would react in time, or whether this interface could be grown. Other faces, endings or oxygen contents can give very different values."], "caution": "Some of these results are doubtful; see the notes after them.", "substrate": {"formula": "Ca2GeO4", "space_group": "Pnma", "lattice_lengths_A": [11.354, 6.769, 5.237], "face": "(101)", "cells_in_the_ending": 1, "outer_planes_before_relaxing": "Ca₂, O₃ at 0.6 Å, Ca₂O at 1.3 Å, GeO₂ at 1.6 Å (the cut goes through a plane of Ca₄, and leaves it partly filled, with Ca₂)", "on_the_relaxed_bare_face": "each element's outermost atom lies at a depth of 0.0 Å for Ca, 0.3 Å for O and 1.1 Å for Ge", "hse06_gap_eV": 5.45, "r2scan_rvv10_gap_without_spin_orbit_coupling_eV": 4.23, "spin_orbit_coupling_included": true, "bare_ionisation_energy_eV": 5.49, "bare_electron_affinity_eV": 0.04}, "film": {"formula": "LaSb5O12", "space_group": "R-3m", "lattice_lengths_A": [7.285, 7.285, 16.403], "face": "(10-11)", "cells_in_the_ending": 2, "outer_planes_before_relaxing": "SbO₂, Sb₂ at 1.2 Å, O₄ at 1.7 Å, O₆ at 2.4 Å", "on_the_relaxed_bare_face": "each element's outermost atom lies at a depth of 0.0 Å for O, 0.4 Å for Sb and 3.4 Å for La", "note": "The lattice lengths are the unstrained crystal's, and the bare levels the strained film's.", "hse06_gap_eV": 4.7, "r2scan_rvv10_gap_without_spin_orbit_coupling_eV": 3.91, "spin_orbit_coupling_included": true, "bare_ionisation_energy_eV": 8.26, "bare_electron_affinity_eV": 3.56}, "fit": "2 cells of LaSb₅O₁₂(10-11) on 1 of Ca₂GeO₄(101), with [01-1-1] along [010], in 84.6 Å² and 256 atoms; the film is strained by +3.1% and −3.8% in the plane and +0.5% along its normal", "values": {"valence_offset_eV": 0.55, "conduction_offset_eV": -0.2, "work_of_separation_J_per_m2": 1.43, "shortest_distance_across_A": 2.05, "interface_dipole_eV": 3.32, "alignment": "straddling (type I), with the lower conduction edge in LaSb₅O₁₂ and the higher valence edge in LaSb₅O₁₂"}, "standard_errors": {}, "definitions": {"valence_offset_eV": "The film's valence edge less the substrate's.", "conduction_offset_eV": "The film's conduction edge less the substrate's.", "work_of_separation_J_per_m2": "The energy to part the interface into two relaxed slabs, with the film still strained.", "shortest_distance_across_A": "The shortest distance between an atom of the substrate and one of the film.", "interface_dipole_eV": "How far joining raises the film's levels against the substrate's, from where a common vacuum level puts them."}, "search": ["the learned potential PET-MAD, with D3's dispersion, relaxed 32 placings, and has a work of separation of 1.43 J/m² for this one", "Ca₂GeO₄ ends, before relaxing and in one cell of its face, in Ca₂, O₃ at 0.6 Å, Ca₂O at 1.3 Å, GeO₂ at 1.6 Å (the cut goes through a plane of Ca₄, and leaves it partly filled, with Ca₂)", "LaSb₅O₁₂(10-11) is made neutral by a partly filled outer plane, and ends, before relaxing and in 2 cells of its face, in SbO₂, Sb₂ at 1.2 Å, O₄ at 1.7 Å, O₆ at 2.4 Å"], "other_endings": [], "bonding": "shortest distance across 2.05 Å (Sb–O, the film's atom first); contacts within 1.17 times their covalent radii and 0.7 Å of both atoms' shortest: Sb–O 4.7 per nm² at 2.05–2.13 Å, O–Ca 8.3 per nm² at 2.15–2.75 Å", "structure": {"cell_A": [[6.769, 0.0, 0.0], [0.0, 12.504, 0.0], [0.0, 0.0, 57.6]], "symbols": "Ca Ca O O O O Ca Ca O O Ge O O Ge Ge O O Ge O O Ca Ca O O O O Ca Ca Ca Ca O O O O Ca Ca O O Ge O O Ge Ge O O Ge O O Ca Ca O O O O Ca Ca Ca Ca O O O O Ca Ca O O Ge O O Ge Ge O O Ge O O Ca Ca O O O O Ca Ca Ca Ca O O O O Ca Ca O O Ge O O Ge Ge O O Ge O O Ca Ca O O O O Ca Ca O O Sb Sb Sb O O O O O O O O O O La Sb Sb La Sb Sb O O O O O O O O O O Sb Sb O O Sb Sb O O Sb Sb O O O O O O O O O O La Sb Sb La Sb Sb O O O O O O O O O O Sb Sb O O Sb Sb O O Sb Sb O O O O O O O O O O La Sb Sb La Sb Sb O O O O O O O O O O Sb Sb O O Sb Sb O O Sb Sb O O O O O O O O O O La Sb Sb La Sb Sb O O O O O O O O O O Sb Sb Sb O O", "substrate_atoms": 112, "positions_from_the_learned_potential_A": [[0.32, 3.78, 7.25], [6.44, 10.45, 7.26], [3.22, 12.42, 7.57], [0.24, 0.03, 7.54], [1.69, 5.33, 7.62], [5.29, 4.87, 8.01], [5.0, 0.87, 8.47], [5.07, 7.02, 8.65], [5.12, 9.33, 8.6], [1.43, 10.27, 8.46], [1.76, 12.03, 8.4], [3.73, 2.65, 9.21], [6.49, 2.7, 9.08], [1.7, 5.99, 9.2], [5.06, 3.75, 9.38], [3.09, 7.0, 9.63], [0.32, 7.03, 9.61], [5.06, 10.13, 10.15], [5.1, 11.91, 10.11], [1.72, 0.13, 10.09], [1.73, 2.52, 10.36], [1.67, 8.89, 10.31], [1.68, 4.82, 10.56], [5.08, 4.58, 10.93], [3.64, 9.83, 11.15], [6.46, 9.8, 11.19], [0.02, 5.94, 11.73], [0.04, 12.14, 11.68], [3.38, 12.17, 11.68], [3.36, 5.93, 11.74], [3.1, 1.98, 12.28], [0.29, 1.98, 12.27], [1.69, 7.42, 12.38], [5.08, 7.03, 12.85], [5.08, 3.03, 12.99], [5.08, 9.31, 13.07], [5.08, 11.73, 13.26], [1.69, 12.33, 13.29], [1.69, 1.61, 13.29], [3.68, 4.85, 13.83], [6.48, 4.85, 13.83], [1.69, 8.16, 13.95], [5.08, 5.88, 14.21], [3.09, 9.19, 14.32], [0.29, 9.19, 14.32], [5.08, 12.43, 14.86], [5.08, 1.71, 14.86], [1.69, 2.31, 14.89], [1.69, 4.73, 15.09], [1.69, 11.01, 15.16], [1.69, 7.01, 15.31], [5.08, 6.64, 15.78], [3.68, 12.05, 15.88], [6.48, 12.05, 15.88], [0.0, 8.12, 16.45], [0.0, 1.86, 16.45], [3.38, 1.86, 16.45], [3.38, 8.12, 16.45], [3.09, 4.18, 17.02], [0.29, 4.18, 17.02], [1.69, 9.59, 17.13], [5.08, 9.23, 17.6], [5.08, 5.22, 17.74], [5.08, 11.51, 17.82], [5.08, 1.42, 18.02], [1.69, 2.02, 18.04], [1.69, 3.8, 18.05], [3.68, 7.05, 18.59], [6.48, 7.05, 18.59], [1.69, 10.36, 18.7], [5.08, 8.07, 18.96], [3.09, 11.38, 19.08], [0.29, 11.38, 19.08], [5.08, 2.12, 19.62], [5.08, 3.91, 19.62], [1.69, 4.5, 19.65], [1.69, 6.92, 19.84], [1.69, 0.7, 19.92], [1.69, 9.2, 20.06], [5.05, 8.85, 20.52], [3.67, 1.74, 20.65], [6.47, 1.73, 20.66], [6.74, 10.31, 21.13], [0.0, 4.06, 21.21], [3.42, 4.11, 21.21], [3.39, 10.33, 21.17], [3.08, 6.39, 21.69], [0.28, 6.35, 21.75], [1.63, 11.74, 21.98], [5.1, 11.51, 22.25], [5.08, 7.37, 22.53], [4.96, 1.29, 22.68], [5.11, 3.63, 22.78], [1.73, 4.19, 22.76], [1.71, 5.99, 22.76], [3.68, 9.44, 23.36], [6.45, 9.29, 23.25], [1.61, 0.01, 23.52], [5.13, 10.38, 23.61], [2.97, 0.98, 23.95], [0.2, 0.97, 24.05], [5.22, 4.38, 24.39], [4.82, 6.07, 24.31], [1.77, 6.76, 24.27], [1.68, 9.01, 24.29], [1.62, 3.03, 24.69], [1.38, 11.44, 25.0], [5.22, 11.27, 25.12], [3.79, 3.72, 25.33], [6.6, 3.99, 25.31], [3.33, 6.43, 25.98], [3.37, 12.31, 26.04], [3.11, 2.23, 50.35], [4.86, 9.9, 50.15], [3.22, 10.9, 49.93], [3.22, 2.81, 48.63], [6.21, 9.08, 48.95], [3.72, 12.2, 48.51], [5.16, 3.22, 48.27], [0.03, 5.92, 48.35], [2.4, 9.85, 48.47], [1.65, 2.03, 47.7], [2.85, 4.62, 48.04], [4.92, 8.28, 47.73], [6.29, 10.73, 47.85], [6.2, 0.74, 47.64], [2.63, 7.14, 47.72], [1.55, 11.93, 46.77], [4.95, 11.91, 46.97], [6.53, 2.52, 46.9], [4.95, 5.7, 46.92], [1.43, 5.74, 47.08], [3.18, 8.8, 46.91], [0.39, 4.23, 46.32], [3.74, 10.57, 46.23], [4.99, 3.14, 45.74], [3.67, 0.68, 46.11], [1.49, 9.37, 46.03], [0.19, 6.85, 45.93], [2.67, 5.48, 45.49], [0.62, 1.53, 45.38], [6.1, 11.65, 45.39], [3.98, 7.85, 45.36], [3.6, 2.19, 44.78], [0.21, 8.44, 44.81], [4.99, 5.63, 44.23], [1.61, 11.88, 44.23], [6.68, 0.36, 43.96], [3.29, 6.61, 43.96], [4.98, 1.34, 43.68], [1.59, 7.59, 43.68], [6.39, 4.8, 43.09], [3.0, 11.05, 43.09], [0.52, 1.56, 42.52], [2.61, 5.42, 42.53], [3.91, 7.81, 42.52], [6.0, 11.67, 42.53], [5.12, 3.88, 41.89], [6.43, 6.38, 41.9], [1.73, 10.13, 41.89], [3.05, 0.13, 41.9], [2.88, 2.71, 41.71], [6.26, 8.96, 41.71], [5.12, 1.32, 41.0], [1.74, 1.32, 41.0], [3.43, 4.44, 41.0], [1.74, 7.57, 41.0], [5.12, 7.57, 41.0], [0.04, 10.69, 41.0], [3.98, 6.17, 40.28], [0.6, 12.42, 40.28], [1.74, 5.0, 40.1], [0.42, 2.51, 40.1], [5.13, 11.25, 40.1], [3.81, 8.76, 40.1], [6.34, 7.32, 39.47], [4.24, 3.46, 39.47], [2.95, 1.07, 39.47], [0.86, 9.71, 39.47], [0.47, 4.09, 38.9], [3.85, 10.34, 38.9], [1.88, 7.54, 38.31], [5.26, 1.29, 38.31], [3.56, 2.27, 38.04], [0.18, 8.53, 38.04], [1.86, 3.26, 37.76], [5.25, 9.51, 37.76], [3.28, 6.71, 37.17], [6.66, 0.46, 37.17], [4.18, 3.48, 36.6], [6.27, 7.34, 36.61], [0.79, 9.73, 36.6], [2.89, 1.09, 36.61], [2.0, 5.8, 35.97], [3.32, 8.29, 35.98], [5.39, 12.05, 35.97], [6.7, 2.04, 35.98], [6.53, 4.63, 35.79], [3.15, 10.88, 35.79], [2.01, 3.24, 35.08], [5.39, 3.23, 35.08], [0.31, 6.36, 35.08], [5.39, 9.49, 35.08], [2.01, 9.49, 35.08], [3.7, 0.11, 35.08], [0.87, 8.09, 34.36], [4.25, 1.84, 34.36], [5.4, 6.92, 34.18], [4.08, 4.43, 34.18], [2.01, 0.67, 34.18], [0.7, 10.68, 34.18], [3.22, 9.24, 33.55], [1.13, 5.38, 33.55], [6.61, 2.99, 33.55], [4.51, 11.63, 33.55], [4.12, 6.01, 32.98], [0.74, 12.26, 32.98], [5.53, 9.46, 32.39], [2.15, 3.21, 32.39], [0.45, 4.19, 32.12], [3.83, 10.44, 32.12], [5.54, 5.2, 31.83], [2.07, 11.37, 31.83], [0.15, 8.75, 31.17], [3.43, 2.29, 31.18], [1.04, 5.37, 30.61], [3.24, 9.2, 30.8], [4.33, 11.7, 30.67], [6.58, 3.02, 30.63], [5.66, 7.78, 30.03], [6.72, 10.37, 29.99], [2.12, 1.44, 29.9], [3.59, 3.91, 30.12], [3.42, 6.49, 30.0], [6.61, 0.4, 29.55], [5.64, 5.36, 29.19], [2.33, 5.12, 29.14], [3.85, 8.25, 29.17], [2.11, 11.4, 29.37], [5.39, 11.46, 28.99], [0.47, 2.12, 28.97], [4.23, 10.0, 28.4], [1.34, 3.68, 28.27], [1.9, 8.8, 28.91], [1.15, 6.26, 28.01], [5.65, 2.98, 28.19], [3.98, 12.5, 28.18], [6.65, 11.26, 27.44], [4.58, 7.24, 27.72], [3.69, 4.79, 27.71], [1.13, 1.15, 27.01], [0.74, 8.18, 27.45], [4.0, 2.75, 27.12], [6.63, 0.05, 25.93], [2.24, 8.46, 26.3], [5.13, 1.25, 25.99]], "relaxed_positions_A": [[0.32, 3.78, 7.25], [6.44, 10.45, 7.26], [3.22, 12.42, 7.57], [0.24, 0.03, 7.54], [1.69, 5.33, 7.62], [5.29, 4.87, 8.01], [5.0, 0.87, 8.47], [5.07, 7.02, 8.65], [5.12, 9.33, 8.6], [1.43, 10.27, 8.46], [1.76, 12.03, 8.4], [3.73, 2.65, 9.21], [6.49, 2.7, 9.08], [1.7, 5.99, 9.2], [5.06, 3.75, 9.38], [3.09, 7.0, 9.63], [0.32, 7.03, 9.61], [5.06, 10.13, 10.15], [5.1, 11.91, 10.11], [1.72, 0.13, 10.09], [1.73, 2.52, 10.36], [1.67, 8.89, 10.31], [1.68, 4.82, 10.56], [5.08, 4.58, 10.93], [3.64, 9.83, 11.15], [6.46, 9.8, 11.19], [0.02, 5.94, 11.73], [0.04, 12.14, 11.68], [3.38, 12.17, 11.68], [3.36, 5.93, 11.74], [3.1, 1.98, 12.28], [0.29, 1.98, 12.27], [1.69, 7.42, 12.38], [5.08, 7.03, 12.85], [5.08, 3.03, 12.99], [5.08, 9.31, 13.07], [5.08, 11.73, 13.26], [1.69, 12.33, 13.29], [1.69, 1.61, 13.29], [3.68, 4.85, 13.83], [6.48, 4.85, 13.83], [1.69, 8.16, 13.95], [5.08, 5.88, 14.21], [3.09, 9.19, 14.32], [0.29, 9.19, 14.32], [5.08, 12.43, 14.86], [5.08, 1.71, 14.86], [1.69, 2.31, 14.89], [1.69, 4.73, 15.09], [1.69, 11.01, 15.16], [1.69, 7.01, 15.31], [5.08, 6.64, 15.78], [3.68, 12.05, 15.88], [6.48, 12.05, 15.88], [0.0, 8.12, 16.45], [0.0, 1.86, 16.45], [3.38, 1.86, 16.45], [3.38, 8.12, 16.45], [3.09, 4.18, 17.02], [0.29, 4.18, 17.02], [1.69, 9.59, 17.13], [5.08, 9.23, 17.6], [5.08, 5.22, 17.74], [5.08, 11.51, 17.82], [5.08, 1.42, 18.02], [1.69, 2.02, 18.04], [1.69, 3.8, 18.05], [3.68, 7.05, 18.59], [6.48, 7.05, 18.59], [1.69, 10.36, 18.7], [5.08, 8.07, 18.96], [3.09, 11.38, 19.08], [0.29, 11.38, 19.08], [5.08, 2.12, 19.62], [5.08, 3.91, 19.62], [1.69, 4.5, 19.65], [1.69, 6.92, 19.84], [1.69, 0.7, 19.92], [1.69, 9.2, 20.06], [5.05, 8.85, 20.52], [3.67, 1.74, 20.65], [6.47, 1.73, 20.65], [6.74, 10.31, 21.13], [0.0, 4.06, 21.21], [3.42, 4.1, 21.21], [3.39, 10.33, 21.17], [3.08, 6.38, 21.68], [0.28, 6.35, 21.75], [1.63, 11.73, 21.98], [5.1, 11.51, 22.25], [5.07, 7.37, 22.53], [4.96, 1.29, 22.69], [5.11, 3.64, 22.77], [1.73, 4.18, 22.76], [1.71, 5.98, 22.76], [3.68, 9.43, 23.36], [6.45, 9.3, 23.25], [1.61, 0.01, 23.51], [5.13, 10.38, 23.61], [2.97, 0.98, 23.94], [0.2, 0.98, 24.04], [5.22, 4.39, 24.39], [4.84, 6.09, 24.31], [1.78, 6.76, 24.27], [1.67, 9.01, 24.3], [1.62, 3.02, 24.71], [1.38, 11.45, 25.0], [5.22, 11.28, 25.12], [3.79, 3.72, 25.32], [6.59, 3.99, 25.3], [3.34, 6.43, 25.98], [3.36, 12.34, 26.04], [3.1, 2.23, 50.34], [4.86, 9.9, 50.14], [3.22, 10.91, 49.92], [3.22, 2.81, 48.62], [6.21, 9.08, 48.94], [3.71, 12.2, 48.5], [5.16, 3.22, 48.26], [0.03, 5.92, 48.35], [2.39, 9.85, 48.46], [1.65, 2.03, 47.69], [2.85, 4.62, 48.04], [4.91, 8.28, 47.72], [6.29, 10.73, 47.84], [6.2, 0.74, 47.63], [2.62, 7.14, 47.72], [1.54, 11.93, 46.76], [4.94, 11.91, 46.97], [6.53, 2.52, 46.89], [4.94, 5.7, 46.91], [1.43, 5.74, 47.07], [3.18, 8.8, 46.9], [0.39, 4.23, 46.31], [3.73, 10.57, 46.23], [4.98, 3.14, 45.74], [3.67, 0.69, 46.11], [1.49, 9.37, 46.02], [0.18, 6.85, 45.92], [2.66, 5.49, 45.49], [0.61, 1.53, 45.37], [6.09, 11.65, 45.39], [3.97, 7.85, 45.35], [3.6, 2.19, 44.78], [0.21, 8.44, 44.8], [4.99, 5.63, 44.23], [1.6, 11.88, 44.23], [6.67, 0.36, 43.95], [3.29, 6.61, 43.95], [4.97, 1.34, 43.67], [1.59, 7.59, 43.67], [6.39, 4.8, 43.09], [3.0, 11.05, 43.09], [0.52, 1.56, 42.52], [2.61, 5.42, 42.52], [3.9, 7.81, 42.52], [6.0, 11.68, 42.52], [5.11, 3.88, 41.89], [6.43, 6.38, 41.89], [1.73, 10.14, 41.89], [3.04, 0.13, 41.89], [2.87, 2.71, 41.71], [6.26, 8.97, 41.71], [5.12, 1.32, 40.99], [1.73, 1.32, 40.99], [3.43, 4.44, 40.99], [1.73, 7.57, 40.99], [5.12, 7.57, 40.99], [0.04, 10.7, 40.99], [3.98, 6.17, 40.27], [0.59, 12.43, 40.27], [1.74, 5.0, 40.09], [0.42, 2.51, 40.09], [5.12, 11.25, 40.09], [3.81, 8.76, 40.09], [6.33, 7.33, 39.46], [4.24, 3.46, 39.46], [2.95, 1.07, 39.46], [0.85, 9.71, 39.46], [0.46, 4.09, 38.89], [3.85, 10.34, 38.89], [1.88, 7.54, 38.31], [5.26, 1.29, 38.31], [3.56, 2.28, 38.03], [0.18, 8.53, 38.03], [1.86, 3.26, 37.75], [5.24, 9.51, 37.75], [3.27, 6.72, 37.17], [6.66, 0.46, 37.17], [4.17, 3.48, 36.6], [6.27, 7.34, 36.6], [0.79, 9.73, 36.6], [2.88, 1.09, 36.6], [2.0, 5.8, 35.97], [3.31, 8.3, 35.97], [5.38, 12.05, 35.97], [6.7, 2.04, 35.97], [6.53, 4.63, 35.79], [3.14, 10.88, 35.79], [2.0, 3.24, 35.07], [5.39, 3.24, 35.07], [0.31, 6.36, 35.07], [5.39, 9.49, 35.07], [2.0, 9.49, 35.07], [3.7, 0.11, 35.07], [0.86, 8.09, 34.35], [4.25, 1.84, 34.35], [5.39, 6.92, 34.17], [4.08, 4.43, 34.17], [2.01, 0.67, 34.17], [0.69, 10.68, 34.17], [3.22, 9.24, 33.54], [1.12, 5.38, 33.54], [6.6, 2.99, 33.54], [4.51, 11.63, 33.54], [4.12, 6.01, 32.97], [0.73, 12.26, 32.97], [5.53, 9.46, 32.39], [2.15, 3.21, 32.39], [0.45, 4.19, 32.11], [3.83, 10.45, 32.11], [5.53, 5.2, 31.83], [2.08, 11.38, 31.83], [0.15, 8.75, 31.17], [3.43, 2.29, 31.18], [1.05, 5.36, 30.61], [3.24, 9.19, 30.8], [4.34, 11.69, 30.66], [6.58, 3.02, 30.62], [5.66, 7.79, 30.03], [6.73, 10.37, 29.98], [2.12, 1.45, 29.9], [3.58, 3.91, 30.12], [3.41, 6.49, 29.99], [6.61, 0.4, 29.54], [5.63, 5.36, 29.21], [2.33, 5.12, 29.14], [3.85, 8.25, 29.17], [2.11, 11.41, 29.35], [5.4, 11.46, 28.99], [0.47, 2.13, 28.97], [4.24, 10.0, 28.4], [1.35, 3.67, 28.27], [1.89, 8.79, 28.9], [1.15, 6.26, 28.0], [5.64, 2.96, 28.18], [3.99, 12.5, 28.17], [6.66, 11.27, 27.43], [4.56, 7.24, 27.73], [3.7, 4.78, 27.71], [1.13, 1.14, 26.99], [0.74, 8.16, 27.45], [4.01, 2.75, 27.11], [6.62, 0.05, 25.93], [2.24, 8.45, 26.3], [5.13, 1.26, 25.97]], "largest_force_eV_per_A": 0.059}, "notes_on_the_results": {"warnings": ["Ca₂GeO₄'s bare levels, and so the dipole, are those of its partly filled plane, and may be far from a real surface's. So may the line-up, where the crystals hardly bond.", "LaSb₅O₁₂'s bare levels, and so the dipole, are those of its partly filled plane, and may be far from a real surface's. So may the line-up, where the crystals hardly bond.", "The joined cell has rearranged, moving an atom of O in LaSb₅O₁₂ by 1.4 Å, and another search could end elsewhere.", "The crystals have begun to react or mix, and the values include that. These atoms have lost at least half of their shortest bonds to their own crystal, and are bonded to the other: 1 O of LaSb₅O₁₂ (from Sb to Ca).", "Alone, the slab of LaSb₅O₁₂ has rearranged, moving an atom of O by 2.3 Å. Its bare levels are that slab's, and the work is measured against it."]}, "run_times": ["structure search with the learned potential PET-MAD and D3 (256 atoms): 1,298 s on 16 vCPUs (Intel Xeon).", "r²SCAN+rVV10 potentials and edges of a bulk crystal in our DFT code, 2 runs (18 to 28 atoms): 7 to 8 s each on 16 vCPUs (AMD EPYC).", "HSE06 band edges of a bulk crystal in our DFT code (28 atoms): 22 s on 60 vCPUs (AMD EPYC).", "HSE06 band edges of a bulk crystal in our DFT code (18 atoms): 17 s on 16 vCPUs (AMD EPYC).", "r²SCAN+rVV10 relaxation of a slab in our DFT code, 3 runs (112 to 256 atoms): 293 to 1,166 s each on 16 vCPUs (Intel Xeon).", "r²SCAN+rVV10 single point of a slab in our DFT code, 3 runs (112 to 256 atoms): 134 to 766 s each on 16 vCPUs (Intel Xeon)."]}